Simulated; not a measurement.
{"material": "R-3m PdCoO₂(01-12) on P2₁/m HfSe₃(001)", "family": "metals on semiconductors and insulators", "design": {"substrate": "HfSe3", "film": "PdCoO2", "fit": 1}, "method": "One abrupt interface between two stoichiometric slabs in vacuum, at 0 K, with the film strained to the substrate. Indices are on the axes of each space group's standard setting. Each crystal was relaxed beforehand in r²SCAN+rVV10 in VASP. The learned potential PET-MAD ranked its faces and endings, and with D3 chose the arrangement, and but for magnetic metals and some other magnets set the film's thinning and inner displacements and each slab's far face, which DFT holds as they are. r²SCAN+rVV10 in our DFT code (PAW, 480 eV, dipole correction) relaxed up to 6 Å on each side of the interface, and the same atoms of each slab alone, for up to three pairs of endings. The values are those of the pair with the highest work of separation less the cost of its two cuts, which is the potential's less what the bare slabs gain in DFT. Band edges are those of the unstrained bulk crystals in HSE06, plus any spin–orbit shift from r²SCAN in VASP, lined up by the atoms' potentials in each slab's middle, and followed to the interface along any field there.", "check_against_measurements": {"summary": "The barriers were compared with published measurements on 249 pairs, whatever face was measured and with a pair's two barriers related by its measured gap, and were 0.45 eV off for electrons and 0.53 for holes (root mean square), with the largest misses on wide gaps. Their differences between two substrates under one metal beat predicting none, though for electrons only narrowly without the gaps of over 5 eV, but those between two metals on one substrate didn't: they were 0.44 eV off against 0.38, though 70% of those measured at 0.2 eV or more had the right sign. The works were compared with those of 62 pairs, mostly from liquid drops on ceramics or glass and then raised by 28% (the median by which the solid metals' calculated surface energies exceed their liquids' measured surface tensions), and were 0.76 J/m² too high on average, most of all on nitrides, SiC and diamond, and their differences were worse than predicting none (1.04 against 0.54 J/m²). The dipole is unchecked. Where two metals' barriers were calculated to differ by 0.65 eV or more, the measured difference was typically a third of that, so a ranking of metals is the calculation's, and may not hold in real contacts. The 25 electron barriers that were calculated at 0.6 eV or less, with 1.5 eV or more for holes, were 0.5 eV too low on average. About a fifth of the library was added after this comparison: most of its magnets, ordered alloys and semimetals, every crystal of over 24 atoms, and those with Pr, Nd or a noble gas. Eleven electron barriers with those metals, seven of them Cr's, were then 0.77 eV off, or 0.43 without Cr on BN, which was 2.2 eV too low. Three more were stopped unfinished.", "properties": {"electron barrier": {"bar": "missed, with an error in a change of substrate of 0.63 eV, against a bar of 0.40 and 1.31 for predicting no change", "least_change_taken_as_resolved": "0.65 eV"}, "hole barrier": {"bar": "missed, with an error in a change of substrate of 0.80 eV, against a bar of 0.40 and 1.71 for predicting no change", "least_change_taken_as_resolved": "0.8 eV"}}, "failed": {"a barrier's change between two metals on one substrate": "an error of 0.44 eV, against a bar of 0.40 and 0.38 for predicting no change", "work of separation": "an error in a change of 1.04 J/m², against a bar of 0.45 and 0.54 for predicting no change"}}, "warnings": ["Nothing tests how far the two crystals would react in time, or whether this interface could be grown. Other faces, endings or oxygen contents can give very different values."], "caution": "Some of these results are doubtful; see the notes after them.", "substrate": {"formula": "HfSe3", "space_group": "P2_1/m", "lattice_lengths_A": [5.377, 3.723, 9.495], "face": "(001)", "cells_in_the_ending": 1, "outer_planes_before_relaxing": "Se₂, Hf at 1.6 Å, Se at 2.6 Å", "on_the_relaxed_bare_face": "each element's outermost atom lies at a depth of 0.0 Å for Se and 1.6 Å for Hf", "hse06_gap_eV": 0.83, "r2scan_rvv10_gap_without_spin_orbit_coupling_eV": 0.45, "spin_orbit_coupling_included": true, "bare_ionisation_energy_eV": 5.64, "bare_electron_affinity_eV": 4.81}, "film": {"formula": "PdCoO2", "space_group": "R-3m", "lattice_lengths_A": [2.817, 2.817, 17.74], "face": "(01-12)", "cells_in_the_ending": 1, "outer_planes_before_relaxing": "O, PdCo at 0.5 Å, O at 1.1 Å, O at 2.4 Å", "on_the_relaxed_bare_face": "each element's outermost atom lies at a depth of 0.0 Å for O, 0.6 Å for Co and 0.6 Å for Pd", "note": "The lattice lengths are the unstrained crystal's, and the bare levels the strained film's.", "bare_work_function_eV": 5.09}, "fit": "6 cells of PdCoO₂(01-12) on 5 of HfSe₃(001), with [2-1-10] along [100], in 100.1 Å² and 240 atoms; the film is strained by +1.2% and −4.6% in the plane and +1.4% along its normal", "values": {"electron_barrier_eV": 0.51, "hole_barrier_eV": 0.32, "work_of_separation_J_per_m2": 0.6, "shortest_distance_across_A": 2.62, "interface_dipole_eV": -0.23}, "standard_errors": {}, "definitions": {"electron_barrier_eV": "The substrate's conduction edge less the Fermi level.", "hole_barrier_eV": "The Fermi level less the substrate's valence edge.", "work_of_separation_J_per_m2": "The energy to part the interface into two relaxed slabs, with the film still strained.", "shortest_distance_across_A": "The shortest distance between an atom of the substrate and one of the film.", "interface_dipole_eV": "How far joining raises the film's levels against the substrate's, from where a common vacuum level puts them."}, "search": ["the learned potential PET-MAD, with D3's dispersion, relaxed 32 placings, and has a work of separation of 0.60 J/m² for this one", "HfSe₃ ends, before relaxing and in one cell of its face, in Se₂, Hf at 1.6 Å, Se at 2.6 Å", "PdCoO₂ ends, before relaxing and in one cell of its face, in O, PdCo at 0.5 Å, O at 1.1 Å, O at 2.4 Å"], "other_endings": [], "bonding": "shortest distance across 2.62 Å (Co–Se, the film's atom first); contacts within 1.17 times their covalent radii and 0.7 Å of both atoms' shortest: Co–Se 4.0 per nm² at 2.62–2.64 Å, Pd–Se 3.0 per nm² at 2.92–3.03 Å", "structure": {"cell_A": [[0.0, 5.377, 0.0], [-18.615, 0.0, 0.0], [0.0, 0.0, 51.2]], "symbols": "Se Se Hf Se Se Hf Se Se Se Se Hf Se Se Hf Se Se Se Se Hf Se Se Hf Se Se Se Se Hf Se Se Hf Se Se Se Se Hf Se Se Hf Se Se Se Se Hf Se Se Hf Se Se Se Se Hf Se Se Hf Se Se Se Se Hf Se Se Hf Se Se Se Se Hf Se Se Hf Se Se Se Se Hf Se Se Hf Se Se Se Se Hf Se Se Hf Se Se Se Se Hf Se Se Hf Se Se Se Se Hf Se Se Hf Se Se Se Se Hf Se Se Hf Se Se Se Se Hf Se Se Hf Se Se O Co Pd O O Co Pd O O Co Pd O O Co Pd O O Co Pd O O Co Pd O O Co Pd O O Co Pd O O Co Pd O O Co Pd O O Co Pd O O Co Pd O O Co Pd O O Co Pd O O Co Pd O O Co Pd O O Co Pd O O Co Pd O O Co Pd O O Co Pd O O Co Pd O O Co Pd O O Co Pd O O Co Pd O O Co Pd O O Co Pd O O Co Pd O O Co Pd O O Co Pd O O Co Pd O", "substrate_atoms": 120, "positions_from_the_learned_potential_A": [[-13.96, 5.16, 6.78], [-13.97, 2.14, 6.8], [-12.1, 0.96, 8.4], [-12.1, 3.65, 9.39], [-13.96, 0.96, 10.37], [-13.96, 3.65, 11.36], [-12.1, 2.45, 12.95], [-12.1, 4.82, 12.99], [-13.96, 1.01, 16.2], [-13.96, 3.38, 16.23], [-12.1, 2.18, 17.83], [-12.1, 4.88, 18.81], [-13.96, 2.18, 19.79], [-13.96, 4.88, 20.77], [-12.1, 3.68, 22.37], [-12.1, 0.67, 22.4], [-13.96, 2.24, 25.61], [-13.96, 4.61, 25.64], [-12.1, 3.42, 27.24], [-12.06, 0.73, 28.26], [-13.97, 3.41, 29.15], [-14.01, 0.72, 30.15], [-12.28, 4.77, 31.72], [-12.28, 2.05, 31.73], [-10.24, 5.16, 6.78], [-10.24, 2.14, 6.8], [-8.38, 0.96, 8.4], [-8.38, 3.65, 9.39], [-10.24, 0.96, 10.37], [-10.24, 3.65, 11.36], [-8.38, 2.45, 12.95], [-8.38, 4.82, 12.99], [-10.24, 1.01, 16.2], [-10.24, 3.38, 16.23], [-8.38, 2.18, 17.83], [-8.38, 4.88, 18.81], [-10.24, 2.18, 19.79], [-10.24, 4.88, 20.77], [-8.38, 3.68, 22.37], [-8.38, 0.67, 22.4], [-10.24, 2.24, 25.61], [-10.24, 4.61, 25.64], [-8.38, 3.42, 27.24], [-8.45, 0.73, 28.27], [-10.25, 3.41, 29.24], [-10.28, 0.72, 30.35], [-8.39, 4.78, 31.84], [-8.39, 2.04, 31.85], [-6.51, 5.16, 6.78], [-6.52, 2.14, 6.8], [-4.66, 0.96, 8.4], [-4.65, 3.65, 9.39], [-6.52, 0.96, 10.37], [-6.52, 3.65, 11.36], [-4.65, 2.45, 12.95], [-4.65, 4.82, 12.99], [-6.52, 1.01, 16.2], [-6.52, 3.38, 16.23], [-4.65, 2.18, 17.83], [-4.65, 4.88, 18.81], [-6.52, 2.18, 19.79], [-6.52, 4.88, 20.77], [-4.65, 3.68, 22.37], [-4.65, 0.67, 22.4], [-6.52, 2.24, 25.61], [-6.52, 4.61, 25.64], [-4.65, 3.42, 27.24], [-4.64, 0.73, 28.21], [-6.52, 3.41, 29.2], [-6.56, 0.73, 30.17], [-4.61, 4.92, 31.56], [-4.61, 1.91, 31.57], [-2.79, 5.16, 6.78], [-2.8, 2.14, 6.8], [-0.93, 0.96, 8.4], [-0.93, 3.65, 9.39], [-2.79, 0.96, 10.37], [-2.79, 3.65, 11.36], [-0.93, 2.45, 12.95], [-0.93, 4.82, 12.99], [-2.79, 1.01, 16.2], [-2.79, 3.38, 16.23], [-0.93, 2.18, 17.83], [-0.93, 4.88, 18.81], [-2.79, 2.18, 19.79], [-2.79, 4.88, 20.77], [-0.93, 3.68, 22.37], [-0.93, 0.67, 22.4], [-2.79, 2.24, 25.61], [-2.79, 4.61, 25.64], [-0.93, 3.42, 27.24], [-0.85, 0.73, 28.25], [-2.75, 3.41, 29.2], [-2.7, 0.72, 30.18], [-0.89, 4.77, 31.87], [-0.89, 2.05, 31.88], [-17.68, 5.16, 6.78], [-17.69, 2.14, 6.8], [-15.83, 0.96, 8.4], [-15.82, 3.65, 9.39], [-17.69, 0.96, 10.37], [-17.68, 3.65, 11.36], [-15.82, 2.45, 12.95], [-15.82, 4.82, 12.99], [-17.68, 1.01, 16.2], [-17.68, 3.38, 16.23], [-15.82, 2.18, 17.83], [-15.82, 4.88, 18.81], [-17.68, 2.18, 19.79], [-17.68, 4.88, 20.77], [-15.82, 3.68, 22.37], [-15.82, 0.67, 22.4], [-17.68, 2.24, 25.61], [-17.68, 4.61, 25.64], [-15.82, 3.42, 27.24], [-15.88, 0.73, 28.22], [-17.67, 3.41, 29.23], [-17.64, 0.72, 30.33], [-15.74, 4.79, 31.74], [-15.74, 2.03, 31.75], [-10.28, 0.71, 44.42], [-9.21, 4.74, 43.85], [-12.17, 0.71, 43.84], [-7.94, 0.71, 43.39], [-9.57, 4.75, 42.05], [-8.39, 0.71, 41.52], [-11.5, 4.75, 41.49], [-7.22, 4.75, 40.96], [-8.88, 0.71, 39.68], [-7.7, 4.75, 39.13], [-10.8, 0.71, 39.13], [-6.52, 0.71, 38.61], [-8.19, 4.75, 37.31], [-7.0, 0.72, 36.79], [-10.11, 4.75, 36.77], [-12.04, 4.75, 36.18], [-7.44, 0.72, 34.97], [-12.37, 4.75, 34.33], [-9.36, 0.72, 34.48], [-11.2, 0.72, 33.97], [-4.07, 0.71, 44.42], [-3.0, 4.74, 43.85], [-5.96, 0.71, 43.84], [-1.74, 0.71, 43.39], [-3.37, 4.75, 42.05], [-2.19, 0.71, 41.52], [-5.3, 4.75, 41.49], [-1.01, 4.75, 40.96], [-2.67, 0.71, 39.68], [-1.5, 4.75, 39.13], [-4.6, 0.71, 39.13], [-0.31, 0.72, 38.57], [-1.96, 4.75, 37.3], [-0.78, 0.72, 36.73], [-3.88, 4.75, 36.8], [-5.81, 4.74, 36.29], [-1.26, 0.72, 34.89], [-6.21, 4.75, 34.5], [-3.22, 0.72, 34.5], [-5.12, 0.72, 34.04], [-16.48, 0.71, 44.42], [-15.41, 4.74, 43.85], [-18.37, 0.71, 43.84], [-14.15, 0.71, 43.39], [-15.78, 4.75, 42.05], [-14.6, 0.71, 41.52], [-17.71, 4.75, 41.49], [-13.42, 4.75, 40.96], [-15.08, 0.71, 39.68], [-13.91, 4.75, 39.13], [-17.01, 0.71, 39.13], [-12.73, 0.72, 38.56], [-14.39, 4.75, 37.28], [-13.21, 0.72, 36.7], [-16.3, 4.75, 36.73], [-18.23, 4.75, 36.16], [-13.64, 0.72, 34.83], [-0.06, 4.75, 34.33], [-15.63, 0.72, 34.39], [-17.53, 0.72, 33.89], [-10.28, 3.4, 44.42], [-9.21, 2.06, 43.85], [-12.17, 3.4, 43.84], [-7.94, 3.4, 43.39], [-9.57, 2.06, 42.05], [-8.39, 3.4, 41.52], [-11.5, 2.06, 41.49], [-7.22, 2.06, 40.96], [-8.88, 3.4, 39.68], [-7.7, 2.06, 39.13], [-10.8, 3.4, 39.13], [-6.52, 3.4, 38.6], [-8.19, 2.06, 37.31], [-7.01, 3.4, 36.79], [-10.11, 2.06, 36.77], [-12.04, 2.06, 36.18], [-7.45, 3.41, 34.95], [-12.37, 2.06, 34.33], [-9.37, 3.41, 34.45], [-11.22, 3.41, 33.92], [-4.07, 3.4, 44.42], [-3.0, 2.06, 43.85], [-5.96, 3.4, 43.84], [-1.74, 3.4, 43.39], [-3.37, 2.06, 42.05], [-2.19, 3.4, 41.52], [-5.3, 2.06, 41.49], [-1.01, 2.06, 40.96], [-2.67, 3.4, 39.68], [-1.5, 2.06, 39.13], [-4.6, 3.4, 39.13], [-0.31, 3.4, 38.57], [-1.96, 2.06, 37.3], [-0.79, 3.4, 36.72], [-3.88, 2.06, 36.8], [-5.81, 2.06, 36.29], [-1.27, 3.41, 34.88], [-6.21, 2.06, 34.5], [-3.22, 3.41, 34.45], [-5.13, 3.4, 33.96], [-16.48, 3.4, 44.42], [-15.41, 2.06, 43.85], [-18.37, 3.4, 43.84], [-14.15, 3.4, 43.39], [-15.78, 2.06, 42.05], [-14.6, 3.4, 41.52], [-17.71, 2.06, 41.49], [-13.42, 2.06, 40.96], [-15.08, 3.4, 39.68], [-13.91, 2.06, 39.13], [-17.01, 3.4, 39.13], [-12.73, 3.4, 38.56], [-14.39, 2.06, 37.28], [-13.22, 3.4, 36.7], [-16.3, 2.06, 36.73], [-18.23, 2.06, 36.16], [-13.64, 3.4, 34.81], [-0.06, 2.06, 34.33], [-15.63, 3.41, 34.37], [-17.54, 3.41, 33.86]], "relaxed_positions_A": [[-13.96, 5.16, 6.78], [-13.97, 2.14, 6.8], [-12.1, 0.96, 8.4], [-12.1, 3.65, 9.39], [-13.96, 0.96, 10.37], [-13.96, 3.65, 11.36], [-12.1, 2.45, 12.95], [-12.1, 4.82, 12.99], [-13.96, 1.01, 16.2], [-13.96, 3.38, 16.23], [-12.1, 2.18, 17.83], [-12.1, 4.88, 18.81], [-13.96, 2.18, 19.79], [-13.96, 4.88, 20.77], [-12.1, 3.68, 22.37], [-12.1, 0.67, 22.4], [-13.96, 2.24, 25.61], [-13.96, 4.61, 25.64], [-12.1, 3.42, 27.24], [-12.07, 0.73, 28.25], [-13.98, 3.41, 29.16], [-14.0, 0.72, 30.16], [-12.27, 4.75, 31.74], [-12.27, 2.07, 31.74], [-10.24, 5.16, 6.78], [-10.24, 2.14, 6.8], [-8.38, 0.96, 8.4], [-8.38, 3.65, 9.39], [-10.24, 0.96, 10.37], [-10.24, 3.65, 11.36], [-8.38, 2.45, 12.95], [-8.38, 4.82, 12.99], [-10.24, 1.01, 16.2], [-10.24, 3.38, 16.23], [-8.38, 2.18, 17.83], [-8.38, 4.88, 18.81], [-10.24, 2.18, 19.79], [-10.24, 4.88, 20.77], [-8.38, 3.68, 22.37], [-8.38, 0.67, 22.4], [-10.24, 2.24, 25.61], [-10.24, 4.61, 25.64], [-8.38, 3.42, 27.24], [-8.44, 0.73, 28.26], [-10.25, 3.41, 29.24], [-10.3, 0.73, 30.32], [-8.37, 4.82, 31.85], [-8.37, 2.01, 31.85], [-6.51, 5.16, 6.78], [-6.52, 2.14, 6.8], [-4.66, 0.96, 8.4], [-4.65, 3.65, 9.39], [-6.52, 0.96, 10.37], [-6.52, 3.65, 11.36], [-4.65, 2.45, 12.95], [-4.65, 4.82, 12.99], [-6.52, 1.01, 16.2], [-6.52, 3.38, 16.23], [-4.65, 2.18, 17.83], [-4.65, 4.88, 18.81], [-6.52, 2.18, 19.79], [-6.52, 4.88, 20.77], [-4.65, 3.68, 22.37], [-4.65, 0.67, 22.4], [-6.52, 2.24, 25.61], [-6.52, 4.61, 25.64], [-4.65, 3.42, 27.24], [-4.64, 0.73, 28.18], [-6.53, 3.41, 29.2], [-6.53, 0.73, 30.14], [-4.61, 4.91, 31.57], [-4.61, 1.92, 31.58], [-2.79, 5.16, 6.78], [-2.8, 2.14, 6.8], [-0.93, 0.96, 8.4], [-0.93, 3.65, 9.39], [-2.79, 0.96, 10.37], [-2.79, 3.65, 11.36], [-0.93, 2.45, 12.95], [-0.93, 4.82, 12.99], [-2.79, 1.01, 16.2], [-2.79, 3.38, 16.23], [-0.93, 2.18, 17.83], [-0.93, 4.88, 18.81], [-2.79, 2.18, 19.79], [-2.79, 4.88, 20.77], [-0.93, 3.68, 22.37], [-0.93, 0.67, 22.4], [-2.79, 2.24, 25.61], [-2.79, 4.61, 25.64], [-0.93, 3.42, 27.24], [-0.88, 0.73, 28.24], [-2.76, 3.41, 29.18], [-2.74, 0.73, 30.14], [-0.9, 4.78, 31.86], [-0.9, 2.04, 31.86], [-17.68, 5.16, 6.78], [-17.69, 2.14, 6.8], [-15.83, 0.96, 8.4], [-15.82, 3.65, 9.39], [-17.69, 0.96, 10.37], [-17.68, 3.65, 11.36], [-15.82, 2.45, 12.95], [-15.82, 4.82, 12.99], [-17.68, 1.01, 16.2], [-17.68, 3.38, 16.23], [-15.82, 2.18, 17.83], [-15.82, 4.88, 18.81], [-17.68, 2.18, 19.79], [-17.68, 4.88, 20.77], [-15.82, 3.68, 22.37], [-15.82, 0.67, 22.4], [-17.68, 2.24, 25.61], [-17.68, 4.61, 25.64], [-15.82, 3.42, 27.24], [-15.87, 0.73, 28.22], [-17.67, 3.41, 29.23], [-17.66, 0.73, 30.29], [-15.76, 4.82, 31.76], [-15.76, 2.0, 31.76], [-10.26, 0.72, 44.45], [-9.19, 4.75, 43.88], [-12.15, 0.72, 43.86], [-7.92, 0.72, 43.41], [-9.55, 4.75, 42.07], [-8.37, 0.72, 41.55], [-11.48, 4.75, 41.52], [-7.19, 4.75, 40.99], [-8.86, 0.72, 39.71], [-7.68, 4.75, 39.16], [-10.78, 0.72, 39.15], [-6.5, 0.72, 38.64], [-8.18, 4.75, 37.34], [-6.99, 0.72, 36.82], [-10.1, 4.75, 36.8], [-12.02, 4.75, 36.21], [-7.43, 0.72, 35.01], [-12.37, 4.75, 34.36], [-9.36, 0.72, 34.52], [-11.2, 0.72, 33.97], [-4.05, 0.72, 44.45], [-2.98, 4.75, 43.88], [-5.94, 0.72, 43.86], [-1.72, 0.72, 43.41], [-3.35, 4.75, 42.07], [-2.16, 0.72, 41.55], [-5.28, 4.75, 41.52], [-0.99, 4.75, 40.99], [-2.65, 0.72, 39.71], [-1.47, 4.75, 39.16], [-4.58, 0.72, 39.15], [-0.29, 0.72, 38.6], [-1.95, 4.75, 37.32], [-0.77, 0.72, 36.75], [-3.87, 4.75, 36.82], [-5.8, 4.75, 36.33], [-1.26, 0.72, 34.93], [-6.21, 4.75, 34.54], [-3.22, 0.72, 34.53], [-5.12, 0.72, 34.07], [-16.46, 0.72, 44.45], [-15.39, 4.75, 43.88], [-18.35, 0.72, 43.86], [-14.13, 0.72, 43.41], [-15.76, 4.75, 42.07], [-14.57, 0.72, 41.55], [-17.69, 4.75, 41.52], [-13.4, 4.75, 40.99], [-15.06, 0.72, 39.71], [-13.88, 4.75, 39.16], [-16.99, 0.72, 39.15], [-12.71, 0.72, 38.59], [-14.37, 4.75, 37.3], [-13.2, 0.72, 36.73], [-16.29, 4.76, 36.76], [-18.21, 4.75, 36.2], [-13.64, 0.72, 34.84], [-0.05, 4.75, 34.36], [-15.64, 0.72, 34.38], [-17.55, 0.72, 33.88], [-10.26, 3.4, 44.45], [-9.19, 2.06, 43.88], [-12.15, 3.41, 43.86], [-7.92, 3.4, 43.41], [-9.55, 2.06, 42.07], [-8.37, 3.41, 41.55], [-11.48, 2.06, 41.52], [-7.19, 2.06, 40.99], [-8.86, 3.41, 39.71], [-7.68, 2.06, 39.16], [-10.78, 3.41, 39.15], [-6.5, 3.41, 38.63], [-8.18, 2.06, 37.34], [-6.99, 3.41, 36.82], [-10.1, 2.06, 36.8], [-12.02, 2.06, 36.21], [-7.44, 3.41, 35.0], [-12.37, 2.06, 34.36], [-9.38, 3.41, 34.54], [-11.21, 3.41, 33.96], [-4.05, 3.4, 44.45], [-2.98, 2.06, 43.88], [-5.94, 3.41, 43.86], [-1.72, 3.4, 43.41], [-3.35, 2.06, 42.07], [-2.16, 3.41, 41.55], [-5.28, 2.06, 41.52], [-0.99, 2.06, 40.99], [-2.65, 3.41, 39.71], [-1.47, 2.06, 39.16], [-4.58, 3.41, 39.15], [-0.29, 3.41, 38.6], [-1.95, 2.06, 37.32], [-0.77, 3.41, 36.75], [-3.87, 2.07, 36.82], [-5.8, 2.07, 36.33], [-1.27, 3.41, 34.92], [-6.21, 2.07, 34.54], [-3.23, 3.41, 34.5], [-5.13, 3.41, 34.02], [-16.46, 3.4, 44.45], [-15.39, 2.06, 43.88], [-18.35, 3.41, 43.86], [-14.13, 3.4, 43.41], [-15.76, 2.06, 42.07], [-14.57, 3.41, 41.55], [-17.69, 2.06, 41.52], [-13.4, 2.06, 40.99], [-15.06, 3.41, 39.71], [-13.88, 2.06, 39.16], [-16.99, 3.41, 39.15], [-12.71, 3.41, 38.59], [-14.37, 2.06, 37.3], [-13.19, 3.41, 36.73], [-16.29, 2.06, 36.76], [-18.21, 2.06, 36.2], [-13.64, 3.41, 34.85], [-0.05, 2.06, 34.36], [-15.64, 3.41, 34.44], [-17.54, 3.41, 33.88]], "largest_force_eV_per_A": 0.074}, "notes_on_the_results": {"known_limit": "Against measurements of liquid metals on crystals with a gap, this method's works of separation did worse than predicting no change. They are those of ideal, clean faces, and can be many times the measured ones, above all on diamond, SiC and nitrides. "}, "run_times": ["structure search with the learned potential PET-MAD and D3 (240 atoms): 450 s on 16 vCPUs (AMD EPYC).", "r²SCAN+rVV10 potentials and edges of a bulk crystal in our DFT code (8 atoms): 6 s on 16 vCPUs (AMD EPYC).", "HSE06 band edges of a bulk crystal in our DFT code (8 atoms): 15 s on 16 vCPUs (AMD EPYC).", "r²SCAN+rVV10 relaxation of a slab in our DFT code, 3 runs (120 to 240 atoms): 246 to 2,501 s each on 16 vCPUs (Intel Xeon).", "r²SCAN+rVV10 single point of a slab in our DFT code (240 atoms): 1,134 s on 60 vCPUs (Intel Xeon).", "r²SCAN+rVV10 single point of a slab in our DFT code, 2 runs (120 atoms): 235 to 504 s each on 16 vCPUs (Intel Xeon)."]}